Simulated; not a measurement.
{"series": "Films of Cr2AlC (211 MAX phase) with diffuse faces", "what_changes": "the face and the current's direction", "about": "These values are gathered from the members' own records, and the series may have further members that aren't given here. A pair of members is compared in the methods that have both. The methods disagree on it if two put it in opposite orders, each by more than any stated margin, and it's otherwise too close to tell if one is within that margin. Signs are counted likewise. A percentage is null where the mean size is within the margin. Agreement between methods doesn't show that they're right.", "quantities": [{"quantity": "the resistivity at 10 nm and 295 K, in µΩ cm"}]}